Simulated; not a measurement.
{"material": "P-4m2 InGaAs₂(100) [zincblende (110)] on Pm-3m ScF₃(110)", "family": "junctions of semiconductors and insulators", "design": {"substrate": "ScF3", "film": "InGaAs2", "fit": 1}, "method": "One abrupt interface between two stoichiometric slabs in vacuum, at 0 K, with the film strained to the substrate. Indices are on the axes of each space group's standard setting. Each crystal was relaxed beforehand in r²SCAN+rVV10 in VASP. The learned potential PET-MAD ranked its faces and endings, and with D3 chose the arrangement, and but for magnetic metals and some other magnets set the film's thinning and inner displacements and each slab's far face, which DFT holds as they are. r²SCAN+rVV10 in our DFT code (PAW, 480 eV, dipole correction) relaxed up to 6 Å on each side of the interface, and the same atoms of each slab alone, for up to three pairs of endings. The values are those of the pair with the highest work of separation less the cost of its two cuts, which is the potential's less what the bare slabs gain in DFT. Band edges are those of the unstrained bulk crystals in HSE06, plus any spin–orbit shift from r²SCAN in VASP, lined up by the atoms' potentials in each slab's middle, and followed to the interface along any field there.", "check_against_measurements": {"summary": "The valence offsets were compared with published measurements on 103 pairs, whatever face was measured, and the conduction offsets on 40, many of them derived from measured gaps. They were 0.91 and 0.93 eV off (root mean square). Half of the valence offsets were within 0.38 eV, but 19 missed by over 1 eV, and the worst by 3.9 eV. Sorted afterwards, those with a face that is said to be made neutral by a partly filled plane, or with a warning of a field, did no better than predicting no change, and those with a gap of over 6 eV were about 1.2 eV off. The work and the dipole are unchecked. About a fifth of the library was added after this comparison: most of its magnets, ordered alloys and semimetals, every crystal of over 24 atoms, and those with Pr, Nd or a noble gas.", "properties": {"valence offset": {"bar": "missed, with a mean error in a change of 0.92 eV, against a bar of 0.35 and 1.76 for predicting no change", "least_change_taken_as_resolved": "0.95 eV"}, "conduction offset": {"bar": "missed, with a mean error in a change of 0.70 eV, against a bar of 0.35 and 1.42 for predicting no change", "least_change_taken_as_resolved": "0.95 eV"}}}, "warnings": ["Under this face, InGaAs₂'s ordered cell has planes with unlike shares of In and Ga, where a random alloy's are alike. So its bare levels and the values belong to this ordering and ending, and needn't be the alloy's.", "InGaAs₂ is a small ordered cell, which stands for a crystal whose mixed atoms are usually disordered. Its gap and band edges may differ from a random one's by a few tenths of an eV.", "Nothing tests how far the two crystals would react in time, or whether this interface could be grown. Other faces, endings or oxygen contents can give very different values."], "caution": "Some of these results are doubtful; see the notes after them.", "substrate": {"formula": "ScF3", "space_group": "Pm-3m", "lattice_lengths_A": [4.032, 4.032, 4.032], "face": "(110)", "cells_in_the_ending": 1, "outer_planes_before_relaxing": "F, ScF at 1.4 Å, F₂ at 2.9 Å (the cut goes through a plane of F₂, and leaves it partly filled, with F)", "on_the_relaxed_bare_face": "each element's outermost atom lies at a depth of 0.0 Å for F and 1.7 Å for Sc", "hse06_gap_eV": 8.79, "r2scan_rvv10_gap_without_spin_orbit_coupling_eV": 6.98, "spin_orbit_coupling_included": false, "bare_ionisation_energy_eV": 12.64, "bare_electron_affinity_eV": 3.84}, "film": {"formula": "InGaAs2", "space_group": "P-4m2", "lattice_lengths_A": [4.129, 4.129, 5.929], "face": "(100)", "cells_in_the_ending": 1, "outer_planes_before_relaxing": "GaAs, InAs at 2.1 Å", "on_the_relaxed_bare_face": "each element's outermost atom lies at a depth of 0.0 Å for As, 0.8 Å for Ga and 2.3 Å for In", "note": "The lattice lengths are the unstrained crystal's, and the bare levels the strained film's.", "hse06_gap_eV": 0.56, "r2scan_rvv10_gap_without_spin_orbit_coupling_eV": 0.33, "spin_orbit_coupling_included": true, "bare_ionisation_energy_eV": 5.12, "bare_electron_affinity_eV": 4.56}, "fit": "1 cell of InGaAs₂(100) on 1 of ScF₃(110), with [010] along [001], in 23.0 Å² and 52 atoms; the film is strained by −2.4% and −3.8% in the plane and +2.5% along its normal", "values": {"valence_offset_eV": 6.33, "conduction_offset_eV": -1.9, "work_of_separation_J_per_m2": 0.86, "shortest_distance_across_A": 1.99, "interface_dipole_eV": -1.18, "alignment": "straddling (type I), with the lower conduction edge in InGaAs₂ and the higher valence edge in InGaAs₂"}, "standard_errors": {"work_of_separation_J_per_m2": 0.01, "valence_offset_eV": 0.1, "conduction_offset_eV": 0.1, "interface_dipole_eV": 0.24, "shortest_distance_across_A": 0.11}, "definitions": {"valence_offset_eV": "The film's valence edge less the substrate's.", "conduction_offset_eV": "The film's conduction edge less the substrate's.", "work_of_separation_J_per_m2": "The energy to part the interface into two relaxed slabs, with the film still strained.", "shortest_distance_across_A": "The shortest distance between an atom of the substrate and one of the film.", "interface_dipole_eV": "How far joining raises the film's levels against the substrate's, from where a common vacuum level puts them.", "standard_errors": "Rough allowances for tied endings, a field in a slab, charge in r²SCAN's bands or a semimetal's gap on the k-mesh. They aren't statistical, and leave out the method's own error."}, "search": ["the learned potential PET-MAD, with D3's dispersion, relaxed 32 placings of 2 pairs of endings, and has a work of separation of 0.83 J/m² for this one", "ScF₃ ends, before relaxing and in one cell of its face, in F, ScF at 1.4 Å, F₂ at 2.9 Å (the cut goes through a plane of F₂, and leaves it partly filled, with F)", "InGaAs₂ ends, before relaxing and in one cell of its face, in GaAs, InAs at 2.1 Å", "InGaAs₂'s indices are on its ordered cell's axes, and its (100) is the (110) face of its parent zincblende"], "other_endings": ["in the same DFT with InGaAs₂ ending in InAs, GaAs at 2.1 Å, which ranks 0.01 J/m² behind: valence offset +6.13 eV, conduction offset −2.11 eV, dipole −1.67 eV and work of separation 0.84 J/m², with a bare ionisation energy of 4.84 eV for InGaAs₂ and In–F nearest across (its joined cell's furthest atom, of F, moved 0.56 Å)", "another pair of endings ties with the first, in this ranking or in the potential's alone, so its values could have come first"], "bonding": "shortest distance across 1.99 Å (Ga–F, the film's atom first); contacts within 1.17 times their covalent radii and 0.7 Å of both atoms' shortest: Ga–F 4.4 per nm² at 1.99 Å, As–Sc 4.4 per nm² at 2.89 Å", "structure": {"cell_A": [[4.032, 0.0, 0.0], [0.0, 5.701, 0.0], [0.0, 0.0, 57.6]], "symbols": "F Sc F F F Sc F F F Sc F F F Sc F F F Sc F F F Sc F F F Sc F F In As Ga As In As Ga As In As Ga As In As Ga As In As Ga As In As Ga As", "substrate_atoms": 28, "positions_from_the_learned_potential_A": [[4.03, 0.72, 6.51], [0.01, 0.01, 8.2], [2.02, 5.47, 8.23], [4.03, 4.08, 9.43], [0.0, 1.38, 9.61], [0.0, 2.85, 10.99], [2.02, 2.85, 11.02], [0.0, 1.43, 12.41], [0.0, 4.28, 12.41], [0.0, 0.0, 13.83], [2.02, 0.0, 13.83], [0.0, 4.28, 15.26], [0.0, 1.43, 15.26], [0.0, 2.85, 16.68], [2.02, 2.85, 16.68], [0.0, 1.43, 18.11], [0.0, 4.28, 18.11], [0.0, 0.0, 19.54], [2.02, 0.0, 19.54], [0.0, 4.28, 20.96], [0.0, 1.43, 20.96], [0.01, 2.86, 22.35], [2.02, 2.84, 22.39], [4.0, 1.58, 23.93], [0.04, 4.31, 23.76], [0.03, 0.01, 25.15], [2.03, 0.04, 24.94], [3.48, 4.43, 26.6], [0.84, 5.56, 50.45], [2.85, 4.12, 51.09], [2.86, 3.14, 48.82], [0.85, 1.77, 48.74], [0.84, 0.27, 46.62], [2.86, 4.37, 46.65], [2.86, 3.12, 44.53], [0.84, 1.77, 44.52], [0.84, 0.28, 42.41], [2.86, 4.39, 42.41], [2.86, 3.12, 40.29], [0.84, 1.77, 40.29], [0.84, 0.28, 38.18], [2.86, 4.39, 38.18], [2.86, 3.12, 36.06], [0.84, 1.77, 36.06], [0.84, 0.28, 33.95], [2.86, 4.39, 33.95], [2.86, 3.1, 31.86], [0.84, 1.75, 31.81], [0.84, 0.31, 29.61], [2.85, 4.41, 29.81], [2.96, 2.99, 27.86], [0.89, 1.68, 27.39]], "relaxed_positions_A": [[4.03, 0.72, 6.51], [0.01, 0.01, 8.2], [2.02, 5.47, 8.23], [4.03, 4.08, 9.43], [0.0, 1.38, 9.61], [0.0, 2.85, 10.99], [2.02, 2.85, 11.02], [0.0, 1.43, 12.41], [0.0, 4.28, 12.41], [0.0, 0.0, 13.83], [2.02, 0.0, 13.83], [0.0, 4.28, 15.26], [0.0, 1.43, 15.26], [0.0, 2.85, 16.68], [2.02, 2.85, 16.68], [0.0, 1.43, 18.11], [0.0, 4.28, 18.11], [0.0, 0.0, 19.54], [2.02, 0.0, 19.54], [0.0, 4.28, 20.96], [0.0, 1.43, 20.96], [-0.0, 2.85, 22.37], [2.01, 2.84, 22.36], [3.98, 1.54, 23.9], [0.05, 4.29, 23.77], [0.01, 0.01, 25.17], [2.01, 0.03, 24.9], [3.46, 4.41, 26.59], [0.86, 5.53, 50.45], [2.88, 4.1, 51.09], [2.88, 3.11, 48.82], [0.87, 1.75, 48.74], [0.86, 0.24, 46.62], [2.88, 4.34, 46.65], [2.88, 3.1, 44.52], [0.86, 1.75, 44.52], [0.86, 0.26, 42.41], [2.88, 4.37, 42.41], [2.88, 3.1, 40.29], [0.86, 1.75, 40.29], [0.86, 0.26, 38.18], [2.88, 4.37, 38.18], [2.88, 3.1, 36.06], [0.86, 1.75, 36.06], [0.86, 0.26, 33.95], [2.88, 4.37, 33.95], [2.88, 3.08, 31.87], [0.87, 1.72, 31.79], [0.86, 0.3, 29.58], [2.87, 4.4, 29.81], [2.97, 2.97, 27.86], [0.91, 1.68, 27.35]], "largest_force_eV_per_A": 0.059}, "notes_on_the_results": {"warnings": ["ScF₃'s bare levels, and so the dipole, are those of its partly filled plane, and may be far from a real surface's. So may the line-up, where the crystals hardly bond.", "The joined cell has rearranged, moving an atom of F in ScF₃ by 2.8 Å, and another search could end elsewhere."]}, "run_times": ["structure search with the learned potential PET-MAD and D3 (52 atoms): 186 s on 16 vCPUs (Intel Xeon).", "r²SCAN+rVV10 potentials and edges of a bulk crystal in our DFT code, 2 runs (4 atoms): 6 s each on 16 vCPUs (AMD EPYC).", "HSE06 band edges of a bulk crystal in our DFT code, 2 runs (4 atoms): 5 to 7 s each on 16 vCPUs (AMD EPYC).", "r²SCAN+rVV10 relaxation of a slab in our DFT code, 5 runs (24 to 52 atoms): 29 to 359 s each on 16 vCPUs (AMD EPYC, Intel Xeon).", "r²SCAN+rVV10 single point of a slab in our DFT code, 5 runs (24 to 52 atoms): 12 to 106 s each on 16 vCPUs (AMD EPYC, Intel Xeon)."]}